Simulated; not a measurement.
{"property": "ideal shear strength", "host": "Ge", "host_structure": "diamond-cubic", "load": "shear on (1 1 1) along [1 1 -2]", "guest": "C on 1 of 16 Ge sites", "cell": "Ge15C", "series": ["The ideal strength of diamond-cubic Ge in shear on (1 1 1) along [1 1 -2], with a guest on 1 of 16 Ge sites", "The ideal strength of diamond-cubic Ge in shear on (1 1 1) along [1 1 -2], by its share of C on Ge sites"], "definition": "The crystal's (1 1 1) planes, whose normal is z, are sheared evenly towards [1 1 -2], which is x, with its atoms and the other five stresses relaxed. The guests form an ordered, neutral superlattice, whether or not so much would dissolve. Its planes of guests can set the peak, so a random solution's strength may be quite different. The ideal strength is the first peak of the true stress against the engineering strain, along a path that keeps the cell's periodicity and the symmetry that the load leaves. It is an upper bound for a crystal with no defects, and real ones usually fail far below it.", "method": "r²SCAN, PBEsol and RPBE each relaxed the crystal and followed its own path, in VASP 6.6.1 (a patched build), in a cell of 16 atoms with 216 k-points and Gaussian smearing of 0.1 eV. All values are from plane waves to 600 eV and the PAW datasets Ge_d_GW and C_GW_new. Stresses were corrected for the basis's Pulay stress. An optimiser of ours relaxed whatever the load's symmetry leaves free, until what was left should change the stress by about 1% or 0.02 GPa, though a point, even the peak, can be some 6% high where the crystal is about to give way. The highest point was then nudged, within that symmetry, and relaxed again more tightly. A fall of under 2% or 0.1 GPa isn't counted as a peak. The peak is the highest calculated point, so its strain can be off by half a step, and its stress can be about 2% low. HSE06 is a single point at r²SCAN's peak, on 8 k-points. Its stress is the slope of its energy along that path, with r²SCAN's change to the finer mesh added, so it only estimates its own peak. The runs had no spin, and at the highest stress a start from parallel moments found no lower state. With no load, the cell was also relaxed from a shake, which found nothing over 0.015 eV lower. It was then relaxed with each unlike bond of the guest pulled open by 1 Å, which found nothing over 0.01 eV lower. The pure host's path, on its own usual k-mesh, was tested near its highest stress, and further back if it was unstable there. The test took the phonons by finite displacements (Phonopy), at the 16 wavevectors of a supercell of 32 atoms with 64 k-points, and long waves in every direction from the elastic constants under that stress. It misses instabilities at other wavevectors, and any that has healed by that strain. Wavevectors are in the conventional cell's reciprocal vectors. Gaps are those on the k-mesh. There is no spin–orbit coupling, zero-point motion or temperature.", "known_errors": "Values of this sort haven't been checked against measurements. In a sample of cases, a finer k-mesh with less smearing moved most peaks by under 1%, but several metals' by up to 7%. Where a curve pauses, the mesh can also decide whether that pause counts as the first peak, and so change the value severalfold. Single points in a second code, our DFT code, on the same structures gave most peak stresses within 2%, and all over 1 GPa within 6%. Where PBEsol's peak was estimated in the same way as HSE06's, as a test, it missed that functional's own by 1% at the median, but by over 10% in a few cases. With free carriers the first slope is less certain than the peak. On the finer mesh with less smearing it rose by 6% with B in Si, though it didn't move with Si in AlN.", "doubts": ["Some of these results are doubtful; see the notes after them."], "peak_stress_GPa": {"r2SCAN": 6.05, "PBEsol": 4.26, "RPBE": 4.65, "HSE06": 6.33}, "agreement": "The methods span 2.07 GPa, or 39% of their mean size.", "strain_at_the_peak_percent": {"r2SCAN": 28.0, "PBEsol": 21.0, "RPBE": 24.5}, "how_the_path_ends": {"r2SCAN, PBEsol and RPBE": "The stress passes through a smooth peak."}, "earlier_instability": "Whether a distortion that the path forbids sets in earlier wasn't tested. In r²SCAN, in the pure host, no tested phonon or long wave is clearly unstable at a strain of 24.5%, where the stress is 98% of its highest.", "pure_host_peak_stress_on_the_same_k_points_GPa": {"r2SCAN": 6.19, "PBEsol": 4.73, "RPBE": 4.94}, "change_from_the_pure_host_percent": {"r2SCAN": -2.3, "PBEsol": -10.1, "RPBE": -6.0}, "agreement_on_the_change": "The methods agree on the sign. They span 7.8 percentage points, or 127% of their mean size.", "unstrained_crystal": {"space_group": "F-43m (216)", "conventional_cell_to_which_the_indices_refer_as_a_mean_over_the_supercell": {"r2SCAN": {"a_ang": 5.555}, "PBEsol": {"a_ang": 5.542}, "RPBE": {"a_ang": 5.683}}, "volume_that_the_guest_adds_good_to_about_1_r2SCAN_ang3": -23.8, "structure_r2SCAN": {"cell_ang": [[-2.268, 3.928, 6.415], [-2.268, -3.928, 6.415], [4.536, 0.0, 6.415]], "atoms_ang": ["Ge 0.000 0.000 2.169", "Ge 2.266 0.000 3.209", "Ge 2.491 0.000 5.692", "Ge -1.133 -1.962 3.209", "Ge -1.246 -2.157 5.692", "Ge 1.133 -1.962 6.413", "Ge 1.138 -1.972 8.817", "Ge -1.133 1.962 3.209", "Ge -1.246 2.157 5.692", "Ge 1.133 1.962 6.413", "Ge 1.138 1.972 8.817", "Ge -2.266 0.000 6.413", "Ge -2.277 0.000 8.817", "Ge 0.000 0.000 9.622", "Ge 0.000 0.000 12.037", "C 0.000 0.000 0.000"]}}, "path_r2SCAN": {"columns": ["strain_percent", "stress_GPa", "energy_meV_per_atom", "volume_change_percent", "strain_along_z_percent", "the_Ge–Ge_bond_that_stretches_most_ang", "gap_eV"], "rows": ["0.0 | 0.0 | 0.0 | 0.0 | 0.0 | 2.493 | 0.0", "1.4 | 0.61 | 0.6 | 0.1 | 0.0 | 2.497 | 0.0", "3.5 | 1.52 | 3.7 | 0.1 | 0.1 | 2.502 | 0.0", "7.0 | 2.91 | 14.2 | 0.1 | 0.1 | 2.512 | 0.0", "10.5 | 4.05 | 30.8 | -0.1 | 0.2 | 2.525 | 0.0", "14.0 | 4.95 | 52.4 | -0.3 | 0.2 | 2.541 | 0.0", "17.5 | 5.54 | 77.7 | -0.5 | 0.3 | 2.56 | 0.0", "21.0 | 5.82 | 105.0 | -0.9 | 0.4 | 2.586 | 0.0", "24.5 | 5.99 | 133.6 | -1.4 | 0.4 | 2.616 | 0.0", "28.0 | 6.05 | 162.7 | -2.0 | 0.3 | 2.647 | 0.0", "31.5 | 5.93 | 191.6 | -2.6 | 0.1 | 2.687 | 0.0", "35.0 | 5.69 | 219.5 | -3.3 | 0.0 | 2.719 | 0.0"]}, "path_PBEsol_strain_percent_and_stress_GPa": "0.0 0.0; 1.4 0.55; 3.5 1.32; 7.0 2.45; 10.5 3.33; 14.0 3.94; 17.5 4.2; 21.0 4.26; 24.5 4.21; 28.0 4.08", "path_RPBE_strain_percent_and_stress_GPa": "0.0 0.0; 1.4 0.51; 3.5 1.24; 7.0 2.34; 10.5 3.27; 14.0 3.99; 17.5 4.36; 21.0 4.58; 24.5 4.65; 26.2 4.59; 28.0 4.46", "at_the_highest_stress_r2SCAN": {"space_group": "Cm (8)", "stresses_xx_yy_zz_yz_xz_xy_GPa_tension_positive": [0.0, 0.0, 0.0, 0.0, 6.05, 0.0], "bonds_in_the_cell_with_their_lengths_unstrained_and_here_ang": ["2 Ge–Ge: 2.49 to 2.65", "1 Ge–Ge: 2.41 to 2.49", "2 Ge–Ge: 2.40 to 2.47", "1 Ge–Ge: 2.41 to 2.48", "2 Ge–Ge: 2.40 to 2.46", "2 Ge–Ge: 2.49 to 2.55", "2 Ge–Ge: 2.40 to 2.45", "6 more sets", "1 Ge–C: 2.17 to 2.15", "1 Ge–C: 2.17 to 2.14", "2 Ge–C: 2.17 to 2.11"], "structure": {"cell_ang": [[-0.363, 4.033, 6.431], [-0.363, -4.033, 6.431], [6.114, 0.0, 6.431]], "atoms_ang": ["Ge 0.577 0.000 2.052", "Ge 2.853 0.000 3.405", "Ge 4.092 0.000 5.744", "Ge -0.239 -2.017 3.220", "Ge 0.464 -2.239 5.655", "Ge 2.867 -2.015 6.483", "Ge 3.543 -2.101 8.851", "Ge -0.239 2.017 3.220", "Ge 0.464 2.239 5.655", "Ge 2.867 2.015 6.483", "Ge 3.543 2.101 8.851", "Ge -0.353 0.000 6.418", "Ge 0.357 0.000 8.764", "Ge 2.676 0.000 9.659", "Ge 3.452 0.000 12.018", "C 0.016 0.000 -0.011"]}}, "gaps_there_on_HSE06's_mesh_eV": {"HSE06": 0.0, "r2SCAN": 0.0}, "notes_on_the_results": {"doubts": ["HSE06's estimate is rough, since on its coarser k-mesh the same estimate of r²SCAN's own stress is 27% off."]}, "run_times": ["r²SCAN relaxation of the crystal, in VASP, 2 runs (2 atoms): 35 to 154 s each on 16 vCPUs (AMD EPYC).", "r²SCAN relaxations of the crystal with its guest, in VASP (16 atoms): 4,865 s on 32 vCPUs (Intel Xeon).", "r²SCAN relaxation of the crystal, in VASP (16 atoms): 4,697 s on 32 vCPUs (AMD EPYC).", "r²SCAN relaxations along the path, in VASP, 11 runs (16 atoms): 1,264 to 12,094 s each on 32 vCPUs (AMD EPYC, Intel Xeon).", "r²SCAN relaxations along the path, in VASP, 7 runs (2 atoms): 726 to 1,581 s each on 16 vCPUs (AMD EPYC, Intel Xeon).", "r²SCAN phonons and stiffness of the unstrained crystal, in VASP (32 atoms): 3,230 s on 32 vCPUs (AMD EPYC).", "r²SCAN phonons and stiffness of the strained crystal, in VASP (32 atoms): 5,854 s on 32 vCPUs (Intel Xeon).", "r²SCAN single point at the peak, and a trial of moments, in VASP (16 atoms): 1,128 s on 32 vCPUs (AMD EPYC).", "HSE06 single point at the peak, in VASP (16 atoms): 1,897 s on 32 vCPUs (AMD EPYC).", "r²SCAN single point at the peak, in VASP (16 atoms): 72 s on 32 vCPUs (AMD EPYC).", "PBEsol relaxation of the crystal, in VASP (16 atoms): 789 s on 32 vCPUs (AMD EPYC).", "PBEsol relaxations along the path, in VASP, 6 runs (16 atoms): 1,216 to 1,753 s each on 32 vCPUs (AMD EPYC, Intel Xeon).", "PBEsol relaxation of the crystal, in VASP (2 atoms): 47 s on 16 vCPUs (AMD EPYC).", "PBEsol relaxations along the path, in VASP (2 atoms): 526 s on 16 vCPUs (AMD EPYC).", "RPBE relaxation of the crystal, in VASP (16 atoms): 532 s on 32 vCPUs (AMD EPYC).", "RPBE relaxations along the path, in VASP, 7 runs (16 atoms): 390 to 3,942 s each on 32 vCPUs (AMD EPYC, Intel Xeon).", "RPBE relaxation of the crystal, in VASP (2 atoms): 286 s on 16 vCPUs (AMD EPYC).", "RPBE relaxations along the path, in VASP (2 atoms): 551 s on 16 vCPUs (AMD EPYC)."]}